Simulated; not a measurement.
{"series": "Adsorption of compounds of Al on α-quartz SiO₂(0001) with 9.7 F per nm², beyond DFT", "what_changes": "the ligands", "about": "These values are gathered from the members' own records, and the series may have further members that aren't given here. A pair of members is compared in the methods that have both. The methods disagree on it if two put it in opposite orders, each by more than any stated margin, and it's otherwise too close to tell if one is within that margin. Signs are counted likewise. A percentage is null where the mean size is within the margin. Agreement between methods doesn't show that they're right.", "quantities": [{"quantity": "adsorption energy, in eV", "methods_and_checks": ["Plane-wave PAW DFT, with one adsorbate in a periodic slab's cell. A learned potential proposed the poses, r²SCAN+rVV10 relaxed the best, and the other functionals took its lowest structure, which they relaxed again on metals and left as it was elsewhere, so another form may be lower in them. Each value is for the lowest structure found in which the adsorbate stays whole, counted from the clean slab and the free adsorbate, and is negative for binding. A member that reacted in every start, or in effect in its lowest structure, is missing. Reactions weren't searched for and no barrier was calculated, so a member with no remark on a lower product may be only metastable too. Members can also differ in their cell, as each one's coverage shows, and unlike surfaces in their slab's thickness and in how fully they're ended. The methods beyond DFT are single points on r²SCAN+rVV10's structures. The RPA takes the whole slab and PBEsol's orbitals, and rSE adds renormalised single excitations. A CCSD(T)-corrected value is RPA+rSE's on the slab, or failing that r²SCAN+rVV10's, plus CCSD(T)'s difference from it on a capped cluster."], "members": [{"member": "AlCl3", "note": "0.7 per nm²; Al bonded to the surface's F at 1.96 Å; counted from the monomer, though its vapour can be largely dimers; in r²SCAN+rVV10 its class is unchecked against measurements; in CCSD(T) its class is unchecked against measurements", "CCSD(T)-corrected": -0.6, "RPA+rSE": -0.59, "RPA": -0.49, "r²SCAN+rVV10": -0.69, "rev-vdW-DF2": -0.51, "RPBE-D3": -0.44, "HSE06-D3": -0.69, "ωB97M-V": -0.68}, {"member": "AlMe2Cl", "note": "0.7 per nm²; Al bonded to the surface's F at 2.11 Å; counted from the monomer, though its vapour can be largely dimers; the search also met a lower product of a reaction, at -1.32 eV in r²SCAN+rVV10; in r²SCAN+rVV10 its class is unchecked against measurements; in CCSD(T) its class is unchecked against measurements", "CCSD(T)-corrected": -0.47, "RPA+rSE": -0.47, "RPA": -0.37, "r²SCAN+rVV10": -0.56, "rev-vdW-DF2": -0.42, "RPBE-D3": -0.36, "HSE06-D3": -0.55, "ωB97M-V": -0.55}, {"member": "AlMe3", "note": "0.7 per nm²; Al partly bonded to the surface's F at 2.19 Å; counted from the monomer, though its vapour can be largely dimers; the search also met a lower product of a reaction, at -1.39 eV in r²SCAN+rVV10; in r²SCAN+rVV10 its class is unchecked against measurements; in CCSD(T) its class is unchecked against measurements", "CCSD(T)-corrected": -0.37, "RPA+rSE": -0.39, "RPA": -0.3, "r²SCAN+rVV10": -0.46, "rev-vdW-DF2": -0.36, "RPBE-D3": -0.33, "HSE06-D3": -0.46, "ωB97M-V": -0.45}], "agreement": {"margin": 0.05, "all methods": {"on_each_member's_sign": {"agree": 3, "disagree": 0}, "on_each_pair's_order": {"agree": 2, "disagree": 0, "too_close_to_tell": 1}}, "RPA+rSE against CCSD(T)-corrected": {"on_each_member's_sign": {"agree": 3, "disagree": 0}, "on_each_pair's_order": {"agree": 3, "disagree": 0}, "mean_difference": -0.00333, "mean_absolute_difference_as_percent_of_the_mean_size": 2.1, "mean_absolute_difference_in_changes_between_members_as_percent_of_their_mean_size": 13.0}, "RPA against CCSD(T)-corrected": {"on_each_member's_sign": {"agree": 3, "disagree": 0}, "on_each_pair's_order": {"agree": 3, "disagree": 0}, "mean_difference": 0.0933, "mean_absolute_difference_as_percent_of_the_mean_size": 19.4, "mean_absolute_difference_in_changes_between_members_as_percent_of_their_mean_size": 17.4}, "r²SCAN+rVV10 against CCSD(T)-corrected": {"on_each_member's_sign": {"agree": 3, "disagree": 0}, "on_each_pair's_order": {"agree": 3, "disagree": 0}, "mean_difference": -0.09, "mean_absolute_difference_as_percent_of_the_mean_size": 18.8, "mean_absolute_difference_in_changes_between_members_as_percent_of_their_mean_size": 0.0}, "rev-vdW-DF2 against CCSD(T)-corrected": {"on_each_member's_sign": {"agree": 3, "disagree": 0}, "on_each_pair's_order": {"agree": 3, "disagree": 0}, "mean_difference": 0.05, "mean_absolute_difference_as_percent_of_the_mean_size": 10.4, "mean_absolute_difference_in_changes_between_members_as_percent_of_their_mean_size": 34.8}, "RPBE-D3 against CCSD(T)-corrected": {"on_each_member's_sign": {"agree": 3, "disagree": 0}, "on_each_pair's_order": {"agree": 2, "disagree": 0, "too_close_to_tell": 1}, "mean_difference": 0.103, "mean_absolute_difference_as_percent_of_the_mean_size": 21.5, "mean_absolute_difference_in_changes_between_members_as_percent_of_their_mean_size": 52.2}, "HSE06-D3 against CCSD(T)-corrected": {"on_each_member's_sign": {"agree": 3, "disagree": 0}, "on_each_pair's_order": {"agree": 3, "disagree": 0}, "mean_difference": -0.0867, "mean_absolute_difference_as_percent_of_the_mean_size": 18.1, "mean_absolute_difference_in_changes_between_members_as_percent_of_their_mean_size": 4.3}, "ωB97M-V against CCSD(T)-corrected": {"on_each_member's_sign": {"agree": 3, "disagree": 0}, "on_each_pair's_order": {"agree": 3, "disagree": 0}, "mean_difference": -0.08, "mean_absolute_difference_as_percent_of_the_mean_size": 16.7, "mean_absolute_difference_in_changes_between_members_as_percent_of_their_mean_size": 0.0}}}]}